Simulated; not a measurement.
{"series": "Single impacts of H at 25 eV on a rearranged form of bare β-Si₃N₄(0001), along the normal", "what_changes": "the aim", "about": "These values are gathered from the members' own records, and the series may have further members that aren't given here. A pair of members is compared in the methods that have both. The methods disagree on it if two put it in opposite orders, each by more than any stated margin, and it's otherwise too close to tell if one is within that margin. Signs are counted likewise. A percentage is null where the mean size is within the margin. Agreement between methods doesn't show that they're right.", "quantities": [{"quantity": "the share of its energy that the projectile takes away, in %", "methods_and_checks": ["Each value is from one trajectory of a neutral atom into a slab at rest, by Born–Oppenheimer dynamics in VASP in the functional that is named. It hasn't been checked against measurements. The periodic cells are small, which can change what leaves and the damage. Such cells were tested against much larger ones with Ar, on a learned potential. Where either cell lost an atom off its top, both lost as many in about 70%. The counts of broken bonds differed by 28% of their mean. Bonds are judged by distance."], "members": [{"member": "a point 0.1 Å from the highest Si atom", "note": "In r²SCAN: The H is reflected, and keeps 22.17 eV (88.7% of its energy). Nothing else leaves within 75 fs. No bond is left broken or new. Its own record lists a doubt.", "r²SCAN": 88.7}, {"member": "point 1 of an evenly scattered sequence", "note": "In r²SCAN: The H is reflected, and keeps 22.87 eV (91.5% of its energy). Nothing else leaves within 85 fs. No bond is left broken or new.", "r²SCAN": 91.5}]}, {"quantity": "the projectile's greatest depth beneath the host's highest atom, in Å", "methods_and_checks": ["Each value is from one trajectory of a neutral atom into a slab at rest, by Born–Oppenheimer dynamics in VASP in the functional that is named. It hasn't been checked against measurements."], "members": [{"member": "a point 0.1 Å from the highest Si atom", "note": "Its own record lists a doubt.", "r²SCAN": -0.05}, {"member": "point 1 of an evenly scattered sequence", "r²SCAN": 1.46}]}, {"quantity": "the greatest kinetic energy of any of the slab's atoms, in eV", "methods_and_checks": ["Each value is from one trajectory of a neutral atom into a slab at rest, by Born–Oppenheimer dynamics in VASP in the functional that is named. It hasn't been checked against measurements."], "members": [{"member": "a point 0.1 Å from the highest Si atom", "note": "Its own record lists a doubt.", "r²SCAN": 2.73}, {"member": "point 1 of an evenly scattered sequence", "r²SCAN": 1.4}]}, {"quantity": "the potential energy at the step with the greatest force on the projectile, in eV", "methods_and_checks": ["Single points in VASP on structures from one r²SCAN trajectory for each member, counted from the slab at rest and the projectile far away. All the methods share those structures, and what an impact leaves is partly chance, so their agreement doesn't make a jump between members a trend. No such energy has been checked against a measurement."], "members": [{"member": "a point 0.1 Å from the highest Si atom", "note": "Its own record lists a doubt.", "r²SCAN": 23.92, "r²SCAN+rVV10": 23.91, "PBEsol": 23.82, "RPBE": 24.12, "HSE06": 24.22}, {"member": "point 1 of an evenly scattered sequence", "r²SCAN": 16.57, "r²SCAN+rVV10": 16.55, "PBEsol": 16.39, "RPBE": 16.75, "HSE06": 16.81}], "agreement": {"margin": 0.2, "all methods": {"on_each_member's_sign": {"agree": 2, "disagree": 0}, "on_each_pair's_order": {"agree": 1, "disagree": 0}}, "r²SCAN+rVV10 against r²SCAN": {"on_each_member's_sign": {"agree": 2, "disagree": 0}, "on_each_pair's_order": {"agree": 1, "disagree": 0}, "mean_difference": -0.015, "mean_absolute_difference_as_percent_of_the_mean_size": 0.1, "mean_absolute_difference_in_changes_between_members_as_percent_of_their_mean_size": 0.1}, "PBEsol against r²SCAN": {"on_each_member's_sign": {"agree": 2, "disagree": 0}, "on_each_pair's_order": {"agree": 1, "disagree": 0}, "mean_difference": -0.14, "mean_absolute_difference_as_percent_of_the_mean_size": 0.7, "mean_absolute_difference_in_changes_between_members_as_percent_of_their_mean_size": 1.1}, "RPBE against r²SCAN": {"on_each_member's_sign": {"agree": 2, "disagree": 0}, "on_each_pair's_order": {"agree": 1, "disagree": 0}, "mean_difference": 0.19, "mean_absolute_difference_as_percent_of_the_mean_size": 0.9, "mean_absolute_difference_in_changes_between_members_as_percent_of_their_mean_size": 0.3}, "HSE06 against r²SCAN": {"on_each_member's_sign": {"agree": 2, "disagree": 0}, "on_each_pair's_order": {"agree": 1, "disagree": 0}, "mean_difference": 0.27, "mean_absolute_difference_as_percent_of_the_mean_size": 1.3, "mean_absolute_difference_in_changes_between_members_as_percent_of_their_mean_size": 0.8}}}]}